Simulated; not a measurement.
{"property": "wetting of a surface by a metal: the energies of its first pseudomorphic layers", "metal": "Os", "substrate": "bare cubic TaN(100)", "series": ["Whole layers on bare cubic TaN(100), by the metal", "Whole layers of Os, by the substrate"], "slab": "The slab was cut from the bulk crystal, with 3 atomic layers. The lowest is held at the bulk's places. Its cell has 6 atoms. Real cubic TaN has vacancies. A wider cell of this perfect, thin slab distorts, and gains about 0.17 eV for each top Ta, which this cell can't. It's soft, so the methods can differ widely on it. ", "method": "Plane-wave PAW DFT, with a dipole correction, a 15×15 k-mesh and 0.15 eV of Gaussian smearing, from which the energies are extrapolated to none. r²SCAN+rVV10 (cutoff 570 eV) chose the structures. PBEsol (510 eV), rev-vdW-DF2 (510 eV) and RPBE (510 eV) relaxed those again wherever they give a value, with no wider search. All are on r²SCAN+rVV10's lattice. In the DFT code each final energy had a search for lower electronic states with collinear spins, which doesn't try every magnetic order. There is no spin–orbit, zero-point or thermal term, and no vibrations were calculated. The free atom is in each method's lowest state, which needn't be the real atom's.", "search": "Each layer has one atom in the face's smallest cell. It was relaxed from several symmetric places on each of the lowest stacks so far. Each method then relaxed the best again from a shifted start with no symmetry, while the other places may be saddles. Each unslid stack that led in a method was also begun with the slab's free planes slid, with and without the buckling that goes with that, and the other methods also began from the lowest unslid stack. The face's smallest cell allows nothing with a longer period, such as a slightly denser or looser layer, a dislocation, a ripple, or an alloy or antiferromagnetic order within a layer, any of which could lie lower. The clean face is unreconstructed too, which favours wetting where the real one reconstructs.", "definitions": "A layer's energy is the best stack's with it less the best without it, for each atom, over the unstrained bulk metal. If the first is negative, a whole layer is lower than large islands on this bare surface, so the metal wets it in equilibrium. If it's positive, this pseudomorphic layer alone doesn't wet.", "known_errors": "This method missed our own mark against measurements. In r²SCAN+rVV10 the first layer's sign gave the observed growth in 29 of 35 pairs, and wrongly said 'wets' in 1 and 'does not wet' in 5, while guessing that metals alone are wetted gets 29. Most of the latter misses are cobalt's. Real growth needn't be in equilibrium, and no nitride or carbide was among those pairs. On twelve of their own faces, metals' layers, which should be zero, were within 0.04 eV of it (about 1% of their cohesive energies). The smallest cell can hold a layer that isn't stable. ", "doubts": ["Some of these results are doubtful; see the notes after them."], "layers'_energies_over_the_bulk_metal_eV": {"layer 1": {"r²SCAN+rVV10": 1.64, "PBEsol": 1.95, "rev-vdW-DF2": 1.75, "RPBE": 1.64}, "layer 2": {"r²SCAN+rVV10": 0.68, "PBEsol": 0.74, "rev-vdW-DF2": 0.6, "RPBE": 0.47}, "layer 3": {"r²SCAN+rVV10": 0.63, "PBEsol": 0.59, "rev-vdW-DF2": 0.57, "RPBE": 0.58}}, "agreement_on_the_sign": {"layer 1": "all 4 methods agree", "layer 2": "all 4 methods agree", "layer 3": "all 4 methods agree"}, "first_layer's_change_of_the_surface_energy_J_per_m2": {"r²SCAN+rVV10": 2.73, "PBEsol": 3.24, "rev-vdW-DF2": 2.91, "RPBE": 2.73}, "first_layer's_binding_against_free_atoms_eV": {"r²SCAN+rVV10": 6.92, "PBEsol": 7.51, "rev-vdW-DF2": 6.97, "RPBE": 5.96}, "free_atom's_unpaired_electrons": {"r²SCAN+rVV10": 4.0, "PBEsol": 4.0, "rev-vdW-DF2": 4.0, "RPBE": 4.0}, "bulk_metal_cohesive_energy_eV": {"r²SCAN+rVV10": 8.56, "PBEsol": 9.46, "rev-vdW-DF2": 8.71, "RPBE": 7.6}, "in_r²SCAN+rVV10": {"surface_cell_ang": [[3.102, 0.0], [0.0, 3.102]], "bulk_metal": "hcp, with a = 2.731 Å and c = 4.309 Å", "principal_strains_of_the_layers_percent": {"against bcc (100) at the same volume per atom": [2.4, 2.4]}, "clean_slab": {"work_function_eV": 3.38}, "with 1 layer": {"neighbours_beneath_from_the_first_layer_up": ["1 N at 2.03 Å, and straight above N at a depth of 2.03 Å"], "bader_charges_from_the_first_layer_up_e": [-0.37], "Hirshfeld_moments_from_the_first_layer_up_muB": [0.0], "top_layer's_d_band_centre_within_-10_to_8_eV_of_the_Fermi_level_eV": -1.13, "work_function_eV": 4.45, "atoms_ang": ["Ta 0.000 0.000 2.000", "N 1.551 1.551 2.000", "N 0.399 0.399 4.459", "Ta 1.941 1.941 4.114", "Ta 0.393 0.393 6.735", "N 1.940 1.940 6.328", "Os 1.958 1.958 8.361"]}, "with 2 layers": {"neighbours_beneath_from_the_first_layer_up": ["1 N at 2.10 Å, and straight above N at a depth of 2.10 Å", "4 Os at 2.61 Å, and straight above Ta at a depth of 3.27 Å"], "bader_charges_from_the_first_layer_up_e": [-0.17, -0.05], "Hirshfeld_moments_from_the_first_layer_up_muB": [0.13, 0.92], "top_layer's_d_band_centre_within_-10_to_8_eV_of_the_Fermi_level_eV": -1.53, "work_function_eV": 5.13, "atoms_ang": ["Ta 0.000 0.000 2.000", "N 1.551 1.551 2.000", "N 0.388 0.388 4.719", "Ta 1.948 1.948 4.177", "Ta 0.376 0.376 6.835", "N 1.927 1.927 6.599", "Os 1.930 1.930 8.696", "Os 3.480 3.480 10.106"]}, "with 3 layers": {"neighbours_beneath_from_the_first_layer_up": ["1 N at 2.09 Å, and straight above N at a depth of 2.09 Å", "3 Os at 2.82 Å and 1 Os at 2.83 Å, and straight above Ta at a depth of 3.55 Å", "4 Os at 2.54 Å, and straight above Os at a depth of 3.05 Å"], "bader_charges_from_the_first_layer_up_e": [-0.34, 0.08, -0.04], "Hirshfeld_moments_from_the_first_layer_up_muB": [0.04, 0.49, 1.01], "top_layer's_d_band_centre_within_-10_to_8_eV_of_the_Fermi_level_eV": -1.71, "work_function_eV": 4.87, "atoms_ang": ["Ta 0.000 0.000 2.000", "N 1.551 1.551 2.000", "N 0.411 0.411 4.689", "Ta 1.962 1.962 4.182", "Ta 0.399 0.399 6.837", "N 1.950 1.950 6.517", "Os 1.957 1.957 8.609", "Os 3.500 3.500 10.388", "Os 5.052 5.052 11.662"]}}, "notes_on_the_results": {"doubts": ["With the stack of 1, a layer moved from r²SCAN+rVV10's structure by 0.6 Å in PBEsol, so that energy is of another structure, which also affects any that is counted from it.", "Under the stack of 1 an atom of the substrate moved by 0.7 Å in r²SCAN+rVV10, 0.7 Å in rev-vdW-DF2 and 0.8 Å in RPBE, so the energy there includes a change of the substrate itself.", "Under the stack of 2 an atom of the substrate moved by 0.8 Å in r²SCAN+rVV10, 0.7 Å in PBEsol, 0.8 Å in rev-vdW-DF2 and 0.8 Å in RPBE, so the energy there includes a change of the substrate itself.", "Under the stack of 3 an atom of the substrate moved by 0.8 Å in r²SCAN+rVV10, 0.7 Å in PBEsol, 0.8 Å in rev-vdW-DF2 and 0.8 Å in RPBE, so the energy there includes a change of the substrate itself."]}, "run_times": ["r²SCAN+rVV10 relaxation of a clean slab (6 atoms): 105 s on 16 vCPUs (AMD EPYC).", "r²SCAN+rVV10 relaxation of whole layers, with the search for lower states, in the DFT code, 22 runs (7 to 9 atoms): 214 to 2,026 s each on 8 vCPUs (AMD EPYC, Intel Xeon).", "r²SCAN+rVV10 relaxation of whole layers from a shifted start, with no symmetry, in the DFT code, 7 runs (7 to 9 atoms): 143 to 1,076 s each on 8 vCPUs (AMD EPYC, Intel Xeon).", "PBEsol relaxation of a clean slab, 2 runs (6 atoms): 7 to 44 s each on 16 vCPUs (AMD EPYC).", "PBEsol relaxation of whole layers, with the search for lower states, in the DFT code, 14 runs (7 to 9 atoms): 70 to 353 s each on 8 vCPUs (AMD EPYC, Intel Xeon).", "PBEsol relaxation of whole layers from a shifted start, with no symmetry, in the DFT code, 6 runs (7 to 9 atoms): 35 to 407 s each on 8 vCPUs (AMD EPYC, Intel Xeon).", "rev-vdW-DF2 relaxation of a clean slab, 2 runs (6 atoms): 9 to 40 s each on 16 vCPUs (AMD EPYC).", "rev-vdW-DF2 relaxation of whole layers, with the search for lower states, in the DFT code, 12 runs (7 to 9 atoms): 70 to 314 s each on 8 vCPUs (AMD EPYC, Intel Xeon).", "rev-vdW-DF2 relaxation of whole layers from a shifted start, with no symmetry, in the DFT code, 6 runs (7 to 9 atoms): 49 to 196 s each on 8 vCPUs (AMD EPYC, Intel Xeon).", "RPBE relaxation of a clean slab, 2 runs (6 atoms): 10 to 50 s each on 16 vCPUs (AMD EPYC).", "RPBE relaxation of whole layers, with the search for lower states, in the DFT code, 12 runs (7 to 9 atoms): 71 to 334 s each on 8 vCPUs (AMD EPYC, Intel Xeon).", "RPBE relaxation of whole layers from a shifted start, with no symmetry, in the DFT code, 6 runs (7 to 9 atoms): 38 to 437 s each on 8 vCPUs (AMD EPYC, Intel Xeon).", "r²SCAN+rVV10 single point of a clean slab, with the search for lower states, in the DFT code (6 atoms): 130 s on 16 vCPUs (AMD EPYC).", "r²SCAN+rVV10 states of a free atom in the DFT code (1 atoms): 363 s on 8 vCPUs (AMD EPYC).", "r²SCAN+rVV10 relaxation of a bulk metal in the DFT code (2 atoms): 18 s on 8 vCPUs (AMD EPYC).", "PBEsol single point of a clean slab, with the search for lower states, in the DFT code (6 atoms): 31 s on 16 vCPUs (AMD EPYC).", "PBEsol states of a free atom in the DFT code (1 atoms): 35 s on 8 vCPUs (AMD EPYC).", "PBEsol relaxation of a bulk metal in the DFT code (2 atoms): 10 s on 8 vCPUs (AMD EPYC).", "rev-vdW-DF2 single point of a clean slab, with the search for lower states, in the DFT code (6 atoms): 46 s on 16 vCPUs (AMD EPYC).", "rev-vdW-DF2 states of a free atom in the DFT code (1 atoms): 53 s on 8 vCPUs (AMD EPYC).", "rev-vdW-DF2 relaxation of a bulk metal in the DFT code (2 atoms): 13 s on 8 vCPUs (AMD EPYC).", "RPBE single point of a clean slab, with the search for lower states, in the DFT code (6 atoms): 33 s on 16 vCPUs (AMD EPYC).", "RPBE states of a free atom in the DFT code (1 atoms): 70 s on 8 vCPUs (AMD EPYC).", "RPBE relaxation of a bulk metal in the DFT code (2 atoms): 11 s on 8 vCPUs (AMD EPYC)."]}